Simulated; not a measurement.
{"series": "Wet etching by HF₂⁻ with NH₄⁺, with 3 further water molecules: Si–H on cages cut from silicon", "what_changes": "the site", "about": "These values are gathered from the members' own records, and the series may have further members that aren't given here. A pair of members is compared in the methods that have both. The methods disagree on it if two put it in opposite orders, each by more than any stated margin, and it's otherwise too close to tell if one is within that margin. Signs are counted likewise. A percentage is null where the mean size is within the margin. Agreement between methods doesn't show that they're right.", "quantities": [{"quantity": "the free-energy barrier at 25 °C, in kJ/mol, as the largest rise from the separate reactants, their complex or an intermediate", "methods_and_checks": ["Each cluster is a free molecule, whose name gives the bond that breaks after a dash, or as atoms 1 and 2 of its SMILES, and one step's rate isn't a film's etch rate. The functionals' values are def2-TZVPD single points by PySCF 2.15.1, in SMD water unless another continuum is named, on B3LYP-D4's structures, which a learned potential proposed, and with B3LYP-D4's vibrations. Any CCSD(T) is Psi4 1.11's DLPNO, with MP2's correction to the basis limit and ωB97M-V's solvation. The separate reactants are the cluster alone, and the etchant with its waters, each at 1 mol/L but for water, which is pure. Every method's barrier is along the path whose top is the lowest found by ωB97M-V, though it may start from a minimum beside that path, and every method's highest free energy is on that same path, which needn't be the lowest by the other methods. These calculations missed their check against measurements. ωB97M-V's barriers are 13 kJ/mol (17%) off on average for molecules in water, and order 49 of 53 clearly different pairs rightly, but its differences are about as far off as the measured ones are large. Against films' etch rates it's 27 kJ/mol (30%) off for Si, Ge and their compounds, and 44 (54%) too low for metals' oxides. It orders only 24 of 35 clear pairs of films rightly, and wrongly makes nitride faster than silica in dilute HF, and Ge slower than Si in H₂O₂.", "The etchant's parts start together, and the cost of bringing them together from a dilute bath is left out."], "members": [{"member": "Si–H at a corner of a ten-atom cage cut from silicon and capped with H, as on a (111) face", "note": "Direct. Its zero leaves out the coming together of HF₂⁻ and NH₄⁺ from a dilute bath, whose free energy is +11 kJ/mol by ωB97M-V at 1 mol/L, from three waters round each.", "ωB97M-V": 125.2, "PBE0-D3(BJ)": 120.2, "r²SCAN-D4": 108.0, "LC-ωPBE-D3(BJ)": 136.1, "ωB97M-V in C-PCM": 133.4}, {"member": "SiH–H on an edge of a ten-atom cage cut from silicon and capped with H, as on a (100) face", "note": "Associative. Its zero leaves out the coming together of HF₂⁻ and NH₄⁺ from a dilute bath, whose free energy is +11 kJ/mol by ωB97M-V at 1 mol/L, from three waters round each.", "ωB97M-V": 84.2, "PBE0-D3(BJ)": 85.0, "r²SCAN-D4": 77.3, "LC-ωPBE-D3(BJ)": 88.6, "ωB97M-V in C-PCM": 90.6}, {"member": "Si(OH)–H on an edge of a ten-atom cage cut from silicon and capped with H, as on a (100) face", "note": "Direct. Its zero leaves out the coming together of HF₂⁻ and NH₄⁺ from a dilute bath, whose free energy is +11 kJ/mol by ωB97M-V at 1 mol/L, from three waters round each.", "ωB97M-V": 94.9, "PBE0-D3(BJ)": 88.9, "r²SCAN-D4": 78.7, "LC-ωPBE-D3(BJ)": 95.3, "ωB97M-V in C-PCM": 105.7}, {"member": "Si–H on the dimer of a nine-atom cage cut from Si(100) and capped with H", "note": "Associative. Its zero leaves out the coming together of HF₂⁻ and NH₄⁺ from a dilute bath, whose free energy is +11 kJ/mol by ωB97M-V at 1 mol/L, from three waters round each. Its record lists a doubt.", "ωB97M-V": 117.6, "PBE0-D3(BJ)": 112.5, "r²SCAN-D4": 104.9, "LC-ωPBE-D3(BJ)": 125.9, "ωB97M-V in C-PCM": 121.8}], "agreement": {"margin": 4.0, "all methods": {"on_each_member's_sign": {"agree": 4, "disagree": 0}, "on_each_pair's_order": {"agree": 4, "disagree": 0, "too_close_to_tell": 2}}, "PBE0-D3(BJ) against ωB97M-V": {"on_each_member's_sign": {"agree": 4, "disagree": 0}, "on_each_pair's_order": {"agree": 5, "disagree": 0, "too_close_to_tell": 1}, "mean_difference": -3.82, "mean_absolute_difference_as_percent_of_the_mean_size": 4.0, "mean_absolute_difference_in_changes_between_members_as_percent_of_their_mean_size": 14.1}, "r²SCAN-D4 against ωB97M-V": {"on_each_member's_sign": {"agree": 4, "disagree": 0}, "on_each_pair's_order": {"agree": 4, "disagree": 0, "too_close_to_tell": 2}, "mean_difference": -13.2, "mean_absolute_difference_as_percent_of_the_mean_size": 12.6, "mean_absolute_difference_in_changes_between_members_as_percent_of_their_mean_size": 23.6}, "LC-ωPBE-D3(BJ) against ωB97M-V": {"on_each_member's_sign": {"agree": 4, "disagree": 0}, "on_each_pair's_order": {"agree": 6, "disagree": 0}, "mean_difference": 6.0, "mean_absolute_difference_as_percent_of_the_mean_size": 5.7, "mean_absolute_difference_in_changes_between_members_as_percent_of_their_mean_size": 24.3}, "ωB97M-V in C-PCM against ωB97M-V": {"on_each_member's_sign": {"agree": 4, "disagree": 0}, "on_each_pair's_order": {"agree": 6, "disagree": 0}, "mean_difference": 7.4, "mean_absolute_difference_as_percent_of_the_mean_size": 7.0, "mean_absolute_difference_in_changes_between_members_as_percent_of_their_mean_size": 14.8}}}, {"quantity": "the path's highest free energy above the separate reactants at 25 °C, in kJ/mol", "methods_and_checks": ["Each cluster is a free molecule, whose name gives the bond that breaks after a dash, or as atoms 1 and 2 of its SMILES, and one step's rate isn't a film's etch rate. The functionals' values are def2-TZVPD single points by PySCF 2.15.1, in SMD water unless another continuum is named, on B3LYP-D4's structures, which a learned potential proposed, and with B3LYP-D4's vibrations. Any CCSD(T) is Psi4 1.11's DLPNO, with MP2's correction to the basis limit and ωB97M-V's solvation. The separate reactants are the cluster alone, and the etchant with its waters, each at 1 mol/L but for water, which is pure. Every method's barrier is along the path whose top is the lowest found by ωB97M-V, though it may start from a minimum beside that path, and every method's highest free energy is on that same path, which needn't be the lowest by the other methods. These calculations missed their check against measurements. ωB97M-V's barriers are 13 kJ/mol (17%) off on average for molecules in water, and order 49 of 53 clearly different pairs rightly, but its differences are about as far off as the measured ones are large. Against films' etch rates it's 27 kJ/mol (30%) off for Si, Ge and their compounds, and 44 (54%) too low for metals' oxides. It orders only 24 of 35 clear pairs of films rightly, and wrongly makes nitride faster than silica in dilute HF, and Ge slower than Si in H₂O₂.", "The etchant's parts start together, and the cost of bringing them together from a dilute bath is left out."], "members": [{"member": "Si–H at a corner of a ten-atom cage cut from silicon and capped with H, as on a (111) face", "ωB97M-V": 125.2, "PBE0-D3(BJ)": 120.2, "r²SCAN-D4": 108.0, "LC-ωPBE-D3(BJ)": 136.1, "ωB97M-V in C-PCM": 133.4}, {"member": "SiH–H on an edge of a ten-atom cage cut from silicon and capped with H, as on a (100) face", "ωB97M-V": 84.2, "PBE0-D3(BJ)": 85.0, "r²SCAN-D4": 77.3, "LC-ωPBE-D3(BJ)": 88.6, "ωB97M-V in C-PCM": 90.6}, {"member": "Si(OH)–H on an edge of a ten-atom cage cut from silicon and capped with H, as on a (100) face", "ωB97M-V": 94.9, "PBE0-D3(BJ)": 88.9, "r²SCAN-D4": 78.7, "LC-ωPBE-D3(BJ)": 95.3, "ωB97M-V in C-PCM": 105.7}, {"member": "Si–H on the dimer of a nine-atom cage cut from Si(100) and capped with H", "ωB97M-V": 117.6, "PBE0-D3(BJ)": 112.5, "r²SCAN-D4": 104.9, "LC-ωPBE-D3(BJ)": 125.9, "ωB97M-V in C-PCM": 121.8}], "agreement": {"margin": 4.0, "all methods": {"on_each_member's_sign": {"agree": 4, "disagree": 0}, "on_each_pair's_order": {"agree": 4, "disagree": 0, "too_close_to_tell": 2}}, "PBE0-D3(BJ) against ωB97M-V": {"on_each_member's_sign": {"agree": 4, "disagree": 0}, "on_each_pair's_order": {"agree": 5, "disagree": 0, "too_close_to_tell": 1}, "mean_difference": -3.82, "mean_absolute_difference_as_percent_of_the_mean_size": 4.0, "mean_absolute_difference_in_changes_between_members_as_percent_of_their_mean_size": 14.1}, "r²SCAN-D4 against ωB97M-V": {"on_each_member's_sign": {"agree": 4, "disagree": 0}, "on_each_pair's_order": {"agree": 4, "disagree": 0, "too_close_to_tell": 2}, "mean_difference": -13.2, "mean_absolute_difference_as_percent_of_the_mean_size": 12.6, "mean_absolute_difference_in_changes_between_members_as_percent_of_their_mean_size": 23.6}, "LC-ωPBE-D3(BJ) against ωB97M-V": {"on_each_member's_sign": {"agree": 4, "disagree": 0}, "on_each_pair's_order": {"agree": 6, "disagree": 0}, "mean_difference": 6.0, "mean_absolute_difference_as_percent_of_the_mean_size": 5.7, "mean_absolute_difference_in_changes_between_members_as_percent_of_their_mean_size": 24.3}, "ωB97M-V in C-PCM against ωB97M-V": {"on_each_member's_sign": {"agree": 4, "disagree": 0}, "on_each_pair's_order": {"agree": 6, "disagree": 0}, "mean_difference": 7.4, "mean_absolute_difference_as_percent_of_the_mean_size": 7.0, "mean_absolute_difference_in_changes_between_members_as_percent_of_their_mean_size": 14.8}}}]}